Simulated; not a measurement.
{"formula": "Fr2Li2P2Se6", "space_group": "C2/m", "property": "orbital make-up of the electronic states", "method": {"name": "r²SCAN+rVV10, with Löwdin's projections of the states", "program": "our DFT code", "known_error": "In our tests on 61 crystals, our DFT code and VASP agreed within 0.05 eV on a centre and 1 point on a share nine times in ten, but another choice of orbitals often changes a share by 10 to 60% of itself, and typically moves a centre by 0.1 eV, or by 0.3 for an early metal's d and 0.7 for a metal's p."}, "notes": ["Our DFT code projects the states on free atoms' orbitals, made orthogonal by Löwdin's method, and our own script averages over energy, so counts and shares are approximate.", "A shell's centre is the mean energy of the middle 80% of its filled states, over all its element's atoms, and its marks are the means around their 10% and 90% points. Its count includes its share of the bonds, so a formally empty shell has one too.", "Energies are from the valence-band top, and states are counted down to −17 eV. A shell may have gaps between its marks, so its centre is a mean and needn't be a level. Weight in a distant band can pull a mark far out, and the centre too.", "The shares of the highest filled and the lowest empty state are means over any states that are degenerate with them. Those within 0.3 eV can differ, since a flatter band nearby can outweigh that state.", "These states are calculated without spin–orbit coupling, which would split Se 4p.", "The remaining notes are on the crystal's structure and ground state.", "Nearly all the compounds of Fr from which the hull is built are copies of like elements' compounds, so a missing competing phase is likelier than usual.", "The gap in r²SCAN+rVV10 is typically 20 to 30% too narrow, by our tests."], "caution": "Some of these results are doubtful; see the notes after them.", "values": {"filled_shells": {"P 3p": {"electrons_per_atom": 3.0, "centre_eV": null, "lower_mark_eV": null, "upper_mark_eV": -3.2}, "Se 4p": {"electrons_per_atom": 4.7, "centre_eV": -1.92, "lower_mark_eV": -5.3, "upper_mark_eV": -0.6}}, "shares_within_0.3_eV_of_the_valence_band_top_percent": {"Se 4p": 98, "the rest": 2}, "shares_within_0.3_eV_of_the_conduction_band_bottom_percent": {"Se 4p": 52, "P 3p": 4, "the rest": 44}, "shares_of_the_highest_filled_state_percent": {"Se 4p": 99, "the rest": 1}, "shares_of_the_lowest_empty_state_percent": {"Se 4p": 48, "P 3p": 4, "the rest": 48}}, "structure": {"cell": {"a": 13.22, "b": 7.636, "c": 7.353, "beta": 99.69}, "sites": [["Fr", "4i", 0.1587, 0, 0.3302], ["Li", "4g", 0, 0.3154, 0], ["P", "4i", 0.4806, 0, 0.3432], ["Se", "4i", 0.374, 0, 0.7637], ["Se", "8j", 0.103, 0.2571, 0.7383]], "relaxed_in": "r²SCAN+rVV10", "starting_structure": "a guess, made by putting other elements into another crystal's structure, with its cell estimated from like compounds, by learned potentials and a fit to DFT's volumes"}, "ground_state": {"method": "r²SCAN+rVV10", "program": "our DFT code", "energy_above_hull_meV_per_atom": 12, "magnetic_order": "none"}, "notes_on_the_results": {"notes": ["Part of P 3p lies far down, among the s bands, which pull its lower mark down to −12.7 eV, and can pull its centre too, which comes out at −6.38 eV, so neither is given as a value.", "The rest of the states lies in shells that aren't named, such as most elements' outer s, or in no orbital, as between the atoms. At the conduction-band bottom it is so large that the named shells are a poor description. Most metals' empty p shells aren't projected on, so their neighbours' counts and shares take in part of that weight."]}, "run_times": {"this_property": ["Our DFT code, r²SCAN+rVV10 single point with density of states (12 atoms, 4×4×4 k-mesh, 648-point k-mesh for the density of states): 78 s on 16 vCPUs (Intel Xeon)."]}}